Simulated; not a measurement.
{"property": "local vibrational modes of a defect", "host": "monoclinic HfO₂", "formula": "HfO2", "defect": "C on a site of O paired with Mg on a site of Hf", "symbol": "C_O–Mg_Hf", "charge": "+2", "space_group_of_the_host": "P2_1/c", "series": ["Local modes of C on a site of O paired with another defect, in monoclinic HfO₂", "Local modes of C_O–Mg_Hf in monoclinic HfO₂, by charge", "Local modes of C_O–Mg_Hf(+2) across hosts"], "method": "Every value is calculated by DFT, and not measured, in the plane-wave PAW program VASP 6.6.1, and is in the meta-GGA r²SCAN unless it's under another method's name. The cell has 96 sites, on the lattice of r²SCAN in our DFT code, with one mean-value k-point, a cutoff of 500 eV and the PAW files C_GW_new, Hf_sv_GW, Mg and O_GW_new. Its charge has a uniform background, and its forces no correction for that. Each run began with a rough one in PBEsol, from neutral atoms, whose mismatch in charge can set off a BRMIX warning there. The form and spin that it starts from were the lowest at this charge in HSE06, in a search of many sites, shapes and spins in our DFT code, on an earlier build, in which this charge is stable for some Fermi levels. That leaves out states whose carrier spreads into the host's bands. Such a search misses a lower form in about 4% of cases. r²SCAN relaxed that start, and moved the light atom (C#1) by ±0.02 Å along three axes. The other force constants began as the perfect supercell's in r²SCAN, with guessed springs for new bonds. Those that a local mode needs were then calculated, by further moves along it, until at least 95% of it lay along calculated moves. That analysis is by our own code. To compare methods, the screened hybrid HSE06 and the GGAs PBEsol and RPBE were each set to relax the defect in that cell, and to move it there along the highest of those modes, up to three (only the highest of a degenerate set), allowing for a small change in their shape. All keep that one lattice. Each method's own would change its values. There is no dispersion term, spin–orbit coupling, temperature or zero-point expansion of the lattice.", "lab_check": "For modes of heavier atoms, r²SCAN passed a check against 45 measured lines in semiconductors, with none in an oxide. It found no mode for one. Its harmonic values of the rest were 2.0% off on average and 9% at worst, and its changes between defects in one host were 8% off, with the right sign in 269 of the 270 that were over 3%. HSE06 was about 2% off, and PBEsol and RPBE 3 to 4% too low. Over both H and heavier atoms, 45 isotope shifts were 4.6% off. Most of the measured lines were read in abstracts, reviews and tables, and no mode in a gap of the host's bands was among them.", "known_error": "In 95 defects in oxides, nitrides and other crystals with wide gaps, a cell of about twice this size changed local modes by 0.5% on average and 2.6% at most, but for one that relaxed otherwise. A 2×2×2 k-mesh changed those of about 120 defects by 0.2% on average and 3% at most. Harder PAW files at 950 eV changed 115 defects' modes by 0.5% on average and 7% at most. Moving every atom changed three defects' by at most 0.2%. A mode near a band's edge can count as local in one cell and not in another, and one can be missed if it's weakly localised, above all in a gap, or if it lies mostly on a displaced neighbour. Under 1,000 cm⁻¹ HSE06's values, which come from its forces, are now and then rough. ", "definitions": "A local mode here lies outside the perfect crystal's phonon bands (over 1% above their top, or in a gap and 2.5% clear of them), and has at least 30% of its kinetic energy on the light atoms and their neighbours. The defect's other atoms may have modes of their own, which are given apart, and only where they were calculated and lie over 2% above the bands. The point group is that of the atoms within about 3 Å of the defect, to 0.05 Å. Modes that it makes degenerate are given as one, at their mean, since the cell's shape and its k-points can split them, and can lower the point group too. Wavenumbers are harmonic unless they're called anharmonic, and are for each element's commonest isotope. Whether a mode shows in infrared absorption or Raman scattering isn't calculated. A light atom's force constants and own wavenumbers are with every other atom held, along its three principal axes, and aren't lines of a spectrum. Its quartiles are those of the wavenumbers among which its kinetic energy along that axis is shared once all atoms move. Inside the host's bands these are rough, since they rest mostly on the perfect crystal's force constants, and are no sharp lines. A small v is a vacancy.", "structure_in_r²SCAN": {"shape": "One Mg lies 0.55 Å from a 7-fold site of Hf, with 6 O at 1.96 to 2.47 Å and 1 C at 2.35 Å. One C lies between the sites, with 2 O at 1.31 to 1.33 Å, 1 Mg at 2.35 Å and 2 Hf at 2.41 to 2.60 Å. A 3-fold site of O is empty, 2.49 Å from the Mg and 1.24 Å from the C. Those two atoms are 2.35 Å apart.", "point_group": "C1", "atoms_Å": {"C#1": "0.000 0.000 0.000", "O#2": "-0.130 -1.280 0.231", "O#3": "0.555 0.151 -1.204", "Mg#4": "2.067 -1.064 0.318", "Hf#5": "-1.479 1.787 0.652", "Hf#6": "-1.009 -1.293 -2.024"}, "largest_force_left_eV/Å": 0.009}, "electrons_in_r²SCAN": {"net_spin_μB": 0, "least_gap_within_one_spin_at_the_k_point_eV": 3.75, "energies_of_other_net_spins_above_it_unrelaxed_eV": {"2 μB": 3.0}}, "top_of_the_host's_phonon_bands_in_r²SCAN": "820 cm⁻¹, from the force constants of a perfect cell of 144 sites. Those lack the long-range field of the longest longitudinal optical waves, which may lie higher, or in a gap. Without that field a gap among the optical bands can also close, and a mode in it then isn't listed.", "local_modes": [{"r²SCAN_wavenumber_cm⁻¹": 1283, "degeneracy": 1, "lies": "56% above the host's phonon bands", "motion": "It mainly stretches O#2–C#1.", "shares_of_its_kinetic_energy": {"C#1": 0.6, "O#2": 0.33, "O#3": 0.07}, "moves_for_a_longest_of_1": {"C#1": "-0.07 0.94 0.33", "O#2": "-0.06 -0.63 0.09", "O#3": "0.11 -0.02 -0.27"}, "changes_of_bonds_with_those_moves": {"C#1–O#2": 1.49, "C#1–O#3": 0.51, "C#1–Mg#4": 0.46, "C#1–Hf#5": -0.84, "C#1–Hf#6": 0.7}, "isotopes_in_r²SCAN": [{"change": "¹³C in place of ¹²C at C#1", "wavenumber_cm⁻¹": 1253, "shift_cm⁻¹": -29.8}, {"change": "¹⁸O in place of ¹⁶O at O#2", "wavenumber_cm⁻¹": 1260, "shift_cm⁻¹": -22.6}], "by_method_cm⁻¹": {"r²SCAN": 1283, "HSE06": 1352, "PBEsol": 1252, "RPBE": 1260}, "methods'_range_as_%_of_their_mean": 7.8}, {"r²SCAN_wavenumber_cm⁻¹": 1113, "degeneracy": 1, "lies": "36% above the host's phonon bands", "motion": "It mainly stretches O#3–C#1.", "shares_of_its_kinetic_energy": {"C#1": 0.6, "O#3": 0.33, "O#2": 0.06}, "moves_for_a_longest_of_1": {"C#1": "-0.38 -0.35 0.86", "O#2": "0.04 0.24 -0.12", "O#3": "0.30 0.12 -0.56"}, "changes_of_bonds_with_those_moves": {"C#1–O#2": -0.79, "C#1–O#3": 1.61, "C#1–Hf#5": -0.21, "C#1–Hf#6": 0.34}, "isotopes_in_r²SCAN": [{"change": "¹³C in place of ¹²C at C#1", "wavenumber_cm⁻¹": 1087, "shift_cm⁻¹": -25.7}, {"change": "¹⁸O in place of ¹⁶O at O#3", "wavenumber_cm⁻¹": 1093, "shift_cm⁻¹": -20.3}], "by_method_cm⁻¹": {"r²SCAN": 1113, "HSE06": 1192, "PBEsol": 1112, "RPBE": 1068}, "methods'_range_as_%_of_their_mean": 11.1}, {"r²SCAN_wavenumber_cm⁻¹": 837, "degeneracy": 1, "lies": "2% above the host's phonon bands, but so near them that the longest longitudinal optical waves, which the cell lacks, may reach it", "shares_of_its_kinetic_energy": {"O#3": 0.43, "O#2": 0.34, "C#1": 0.2}, "moves_for_a_longest_of_1": {"C#1": "-0.14 0.53 0.56", "O#2": "0.30 0.46 -0.71", "O#3": "-0.39 -0.81 0.44"}, "changes_of_bonds_with_those_moves": {"C#1–O#2": -0.2, "C#1–O#3": -0.15, "C#1–Mg#4": 0.32, "C#1–Hf#5": -0.64, "C#1–Hf#6": 0.65}, "isotopes_in_r²SCAN": [{"change": "¹³C in place of ¹²C at C#1", "wavenumber_cm⁻¹": 830, "shift_cm⁻¹": -6.9}], "by_method_cm⁻¹": {"r²SCAN": 837, "HSE06": 855, "PBEsol": 808, "RPBE": 808}, "methods'_range_as_%_of_their_mean": 5.6}], "light_atoms_in_r²SCAN": [{"atom": "C#1", "neighbours_Å": {"O#2": 1.307, "O#3": 1.335, "Mg#4": 2.346, "Hf#5": 2.409, "Hf#6": 2.605}, "principal_axes": [{"axis": "-0.10 0.90 0.42", "force_constant_eV/Å²": 49.5, "own_wavenumber_cm⁻¹": 1059, "quartiles_cm⁻¹": [840, 1280, 1280]}, {"axis": "0.37 0.43 -0.83", "force_constant_eV/Å²": 34.9, "own_wavenumber_cm⁻¹": 889, "quartiles_cm⁻¹": [280, 1110, 1110]}, {"axis": "0.92 -0.07 0.37", "force_constant_eV/Å²": 12.3, "own_wavenumber_cm⁻¹": 528, "quartiles_cm⁻¹": [460, 560, 590]}]}], "bonds_by_method_Å": {"mean from C#1 to O#2 and O#3": {"r²SCAN": 1.321, "HSE06": 1.308, "PBEsol": 1.327, "RPBE": 1.333}}, "host_crystal": {"primitive_cell_Å": ["5.1136 0.0000 -0.0068", "0.0000 5.1816 0.0000", "-0.8647 0.0000 5.2237"], "supercell_matrices": {"96 sites": [[0, 0, -2], [2, 0, 1], [-1, -2, 0]]}}, "run_times": ["r²SCAN relaxation, force constants and local modes, in VASP, in the small cell (96 atoms): 3,201 s on 16 vCPUs (AMD EPYC).", "HSE06 relaxation and displacements, in VASP, in the small cell (96 atoms): 7,640 s on 32 vCPUs (AMD EPYC).", "PBEsol relaxation and displacements, in VASP, in the small cell (96 atoms): 1,519 s on 16 vCPUs (AMD EPYC).", "RPBE relaxation and displacements, in VASP, in the small cell (96 atoms): 2,645 s on 16 vCPUs (AMD EPYC).", "r²SCAN single point at another spin, in VASP, in the small cell (96 atoms): 185 s on 32 vCPUs (AMD EPYC)."]}